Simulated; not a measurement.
{"formula": "Sr3Si4P6", "space_group": "P2_1/m", "property": "Bader charges", "method": {"name": "r²SCAN, with Bader's analysis of the density", "program": "our DFT code", "known_error": "In our tests on over 100 crystals, our DFT code's and VASP's mean charges of an element differed by 0.01 e in the median, and by about 0.3 e at most, in perchlorates, where our DFT code's match a calculation with all the electrons."}, "notes": ["Sites are numbered by element in the order of the structure's list, and are given only where an element's atoms differ by 0.05 e or more.", "A Bader charge is not an oxidation state: in a salt it's usually smaller, and in an alloy it also counts how the atoms share the space.", "Our own script averages the atoms' charges, and gives any maximum of the density on a bond between two like atoms of a non-metal or metalloid to those atoms."], "values": {"mean_charges_e": {"Sr": 1.49, "Si": 1.54, "P": -1.77}, "charges_of_unlike_sites_e": {"Si1": 2.07, "Si2": 2.04, "Si3": 1.04, "P1": -1.79, "P2": -1.71, "P3": -1.78, "P4": -1.78}, "mean_basin_volumes_Å3": {"Sr": 19.5, "Si": 11.6, "P": 31.5}}, "structure": {"cell": {"a": 7.423, "b": 7.205, "c": 11.153, "beta": 99.62}, "sites": [["Sr", "2e", 0.0025, 0.25, 0.0119], ["Sr", "2e", 0.4143, 0.25, 0.6546], ["Sr", "2e", 0.9087, 0.25, 0.6413], ["Si", "2e", 0.3217, 0.25, 0.3054], ["Si", "2e", 0.8312, 0.25, 0.3061], ["Si", "4f", 0.4765, 0.5773, 0.9067], ["P", "2e", 0.1083, 0.25, 0.428], ["P", "2e", 0.6049, 0.25, 0.4237], ["P", "4f", 0.1957, 0.0011, 0.8151], ["P", "4f", 0.2879, 0.5009, 0.1842]], "relaxed_in": "r²SCAN", "starting_structure": "a guess, made by putting other elements into another crystal's structure, and relaxing or resizing it with learned potentials"}, "ground_state": {"method": "r²SCAN", "program": "our DFT code", "energy_above_hull_meV_per_atom": 3, "magnetic_order": "none"}, "notes_on_the_results": {"notes": ["The remaining notes are on the crystal's structure and ground state.", "At its size, the gap in r²SCAN is typically 20 to 40% too narrow, by our tests, and can be under half the real one."]}, "run_times": {"this_property": ["Our DFT code, r²SCAN single point with Bader charges (26 atoms, 75 k-points): 19 s on 16 vCPUs (AMD EPYC)."]}}